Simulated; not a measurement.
{"property": "cleavage with guests", "host": "Si", "host_structure": "diamond-cubic", "plane": "(1 1 1)", "guest": "Sb on Si sites", "coverage": "1.95 per nm², which is 1 in 4 of the plane's own cells", "series": ["The cleavage of diamond-cubic Si on (1 1 1), with guests on Si sites, 1 in 4 cells", "The cleavage of diamond-cubic Si on (1 1 1), with Sb on Si sites"], "definition": "The guests lie in an ordered sheet at the cut. The work of separation is the energy to part the crystal at a cut, per unit area, and so is the sum of the two new faces' energies. The rigid one moves the two sides apart with no atom relaxed, and the traction is its slope with the opening. The relaxed work's change for each guest is the guest's energy on the new face less that in the crystal, which is the segregation energy in Rice and Wang's theory of embrittlement. A negative one weakens the crystal. The number of guests is fixed, as in a fast fracture, and every cell is neutral. The relaxed work takes them from their lowest form in the crystal to their lowest on a face, and the rigid one parts the crystal as it has relaxed around them. The rigid values are those of one cut. The cut one layer further along, or one that leaves the guests on the other half, can be weaker. Other defects of the same atoms in the crystal, such as an interstitial guest beside a vacancy, weren't searched, and may be lower. The z axis is the plane's normal, so a slab's upper face is (1 1 1).", "method": "r²SCAN in VASP 6.6.1 (a patched build), on 48 sites that are 18.8 Å thick, in a cell of 7.69 × 7.69 Å at 60°, with about 12.5 Å of vacuum once they're apart. The learned potential PET-MAD ranked the plane's cuts, of which r²SCAN's lowest was taken, and searched the clean faces for a reconstruction in this cell. It then relaxed the guest from the faces' outermost Si sites, and from each sort of Si site in the crystal, in 99 relaxations. r²SCAN relaxed the lowest forms, and every value and structure here is DFT's. In the crystal the plane's lattice and the cell's lean were held, and its height relaxed on the coarser mesh, so the traction at no opening isn't quite zero. Moments were tried with the guest in the crystal and on a face. Proposed forms in which a layer peels off, or a whole dense plane of a clean face slides onto other sites, were left out, since in a metastable crystal they begin another phase. The slab's middle, with 16 of its atoms, was held as in the crystal. The rest was relaxed on 9 k-points, and the energy is on 25 k-points, with Gaussian smearing of 0.1 eV and, where its faces differ, a dipole correction. A relaxation had that only if the slab has a gap and its two vacuum levels differ by over 1 eV. The closed cell has the same points in the plane, and its cut was opened by lengthening its third vector, with fewer points along that as it opens. All values are from plane waves to 600 eV and the PAW datasets Si and Sb_d_GW. Stresses were corrected for the basis's Pulay stress. Moments, parallel on each face, were tried on the atoms that lose bonds, in the rigid cut and in any low slab with a gap under 0.6 eV. A magnetic state is given if it's over 4 meV lower, so where moments are just setting in, a traction can be too high by a few per cent of the peak. PBEsol and r²SCAN+rVV10 repeated the key energies, and the traction at r²SCAN's peak, as single points on its structures, strained to their own lattices, but for r²SCAN+rVV10, which is on r²SCAN's. HSE06 repeated the relaxed work on the unstrained structures and 4 k-points, with r²SCAN's change to the finer mesh added. The other functionals had the starting moments of r²SCAN's magnetic states, and tried no others. Bader's charges are from critic2. Its grid moves them by up to 0.07 e among the perfect crystal's like atoms, whose mean is given. In Si's buckled faces they make the raised atoms positive, though those are usually held to take the electrons, so they aren't a measure of how the dangling bonds are filled. Neighbours are listed out to 2.87 Å, or to 1.22 times the nearest one's distance if that is more, and gaps are those on the k-mesh. There is no spin–orbit coupling, zero-point motion or temperature.", "known_errors": "Values of this sort haven't been checked against measurements. In a few tests, a finer k-mesh, a thicker slab or single points in a second code, our DFT code, moved a guest's change in the relaxed work by about 0.01 eV, or under 1% of its cell's work. A harder search of 9 random cases moved none by over 0.01 eV. Those forms are included, but a face, or a guest on a site, may have a lower one too. The changes in the rigid work and the traction depend far more on the guest's form, and on how it lies to the cut: with N in AlN, two equally low forms give the first as 0.0 and −1.0 eV. ", "doubts": ["Some of these results are doubtful; see the notes after them."], "change_in_the_relaxed_work_eV_per_guest": {"HSE06": -2.0}, "agreement_on_that_change": "The methods agree on the sign. They span 0.8 eV, or 45% of their mean size.", "change_in_the_relaxed_work_percent": {"r2SCAN": -20.3, "PBEsol": -13.3, "r2SCAN+rVV10": -18.2, "HSE06": -20.4}, "change_in_the_rigid_work_eV_per_guest": {"r2SCAN": -1.63, "PBEsol": -1.48, "r2SCAN+rVV10": -1.6}, "change_in_the_peak_traction_percent": {"r2SCAN": -14.5, "PBEsol": -12.6, "r2SCAN+rVV10": -13.8}, "agreement_on_the_traction's_change": "The methods agree on the sign. They span 1.9 percentage points, or 14% of their mean size.", "relaxed_work_of_separation_J_per_m2": {"with_guests": {"r2SCAN": 2.41, "PBEsol": 2.46, "r2SCAN+rVV10": 2.7, "HSE06": 2.43}, "clean": {"r2SCAN": 3.03, "PBEsol": 2.84, "r2SCAN+rVV10": 3.3, "HSE06": 3.06}}, "peak_traction_GPa": {"with_guests": {"r2SCAN": 19.0, "PBEsol": 18.7, "r2SCAN+rVV10": 19.6}, "clean": {"r2SCAN": 22.2, "PBEsol": 21.4, "r2SCAN+rVV10": 22.7}}, "cut": {"bonds_broken_in_the_cell": "4 Si–Si of 2.36 Å", "outermost_atoms": "4 Si on both faces", "gap_between_its_atomic_planes_ang": 2.36}, "perfect_crystal_r2SCAN": {"space_group": "Fd-3m (227)", "conventional_cell_to_which_the_indices_refer": {"a_ang": 5.44}, "gap_eV": 0.8, "atoms": [{"element": "Si", "neighbours_ang": "4 Si at 2.356", "bader_charge_e": 0.0}]}, "guest_in_the_crystal_r2SCAN": {"distance_from_the_cut's_middle_ang": 1.19, "neighbours_ang": "3 Si at 2.547, 1 Si at 2.570", "bader_charge_e": -0.44, "expansion_along_the_normal_ang": 0.09, "gap_eV": 0.0, "starts_on_the_coarser_mesh": [{"start": "one of the search's", "ended": "as the one given"}, {"start": "a shake of the best", "energy_eV": 0.0}], "structure": {"cell_ang": [[7.693, 0.0, 0.0], [3.847, 6.663, 0.0], [0.0, 0.0, 18.938]], "atoms_ang": ["Si 1.923 1.110 1.392", "Si 3.877 2.238 2.019", "Si 3.855 2.226 4.374", "Si 5.770 3.331 5.168", "Si 5.770 3.331 7.514", "Si 7.693 4.442 8.286", "Si 7.690 4.440 10.640", "Si 9.617 5.552 11.397", "Si 9.617 5.552 13.740", "Si 11.528 6.656 14.541", "Si 11.393 6.578 16.881", "Si 3.840 4.445 1.197", "Si 5.770 5.518 2.019", "Si 5.770 5.543 4.374", "Si 7.695 6.662 5.142", "Si 7.693 6.663 7.501", "Si 9.617 7.773 8.286", "Si 9.617 7.777 10.640", "Si 11.540 8.884 11.430", "Si 11.535 8.886 13.791", "Si 13.463 10.007 14.541", "Si 13.463 10.164 16.881", "Si 15.404 11.095 17.775", "Si 5.770 1.103 1.197", "Si 7.663 2.238 2.019", "Si 7.685 2.226 4.374", "Si 9.617 3.333 5.142", "Si 9.617 3.331 7.501", "Si 11.540 4.442 8.286", "Si 11.543 4.440 10.640", "Si 13.463 5.552 11.430", "Si 13.463 5.546 13.791", "Si 15.398 6.656 14.541", "Si 15.534 6.578 16.881", "Si 17.310 7.793 17.775", "Si 7.700 4.445 1.197", "Si 9.617 5.552 1.993", "Si 9.617 5.552 4.352", "Si 11.538 6.662 5.142", "Si 11.540 6.663 7.501", "Si 13.463 7.773 8.287", "Si 13.463 7.773 10.647", "Si 15.387 8.884 11.430", "Si 15.392 8.886 13.791", "Si 17.310 9.994 14.586", "Si 17.310 9.994 16.943", "Si 19.216 11.095 17.775", "Sb 13.463 7.773 17.761"]}}, "guest_on_a_face_r2SCAN": {"face": "upper", "height_over_the_host's_outermost_atom_ang": 0.62, "neighbours_ang": "3 Si at 2.579", "bader_charge_e": -0.08, "moment_muB": 0.01, "slab_gap_eV": 0.3, "ionisation_energy_of_the_highest_filled_level_which_may_be_a_surface_state_eV": {"upper_face": 4.86, "lower_face": 4.94}, "moment_muB_per_cell": 3.0, "starts_on_the_coarser_mesh": [{"start": "one of the search's", "energy_eV": 0.43, "face": "upper", "height_over_the_host's_outermost_atom_ang": 0.51, "neighbours_ang": "3 Si at 2.585"}, {"start": "one of the search's", "energy_eV": 0.61, "face": "upper", "height_over_the_host's_outermost_atom_ang": 0.62, "neighbours_ang": "2 Si at 2.594, 1 Si at 2.655"}, {"start": "a trial of moments", "ended": "as the one given"}, {"start": "a trial of moments", "energy_eV": 0.47, "face": "upper", "height_over_the_host's_outermost_atom_ang": 0.61, "neighbours_ang": "2 Si at 2.574, 1 Si at 2.638", "moment_muB": 0.0}, {"start": "a trial of moments on the proposal", "energy_eV": 0.01, "face": "upper", "height_over_the_host's_outermost_atom_ang": 0.62, "neighbours_ang": "3 Si at 2.580", "moment_muB": 0.01}, {"start": "a trial of moments on the proposal", "energy_eV": 0.47, "face": "upper", "height_over_the_host's_outermost_atom_ang": 0.61, "neighbours_ang": "2 Si at 2.575, 1 Si at 2.638", "moment_muB": 0.0}, {"start": "a shake of the best", "energy_eV": 0.0}], "structure": {"cell_ang": [[7.693, 0.0, 0.0], [3.847, 6.663, 0.0], [0.0, 0.0, 29.0]], "atoms_ang": ["Si 1.921 0.014 6.337", "Si 3.844 1.140 5.852", "Si 3.844 2.282 9.403", "Si 5.768 3.317 10.249", "Si 5.768 3.331 12.532", "Si 7.691 4.442 13.317", "Si 7.691 4.442 15.672", "Si 9.614 5.552 16.458", "Si 9.612 5.556 18.809", "Si 11.538 6.653 19.592", "Si 11.538 6.674 21.953", "Si 13.451 7.785 22.637", "Si 3.844 3.111 7.168", "Si 5.768 4.500 7.118", "Si 5.768 5.481 9.335", "Si 7.691 6.652 10.077", "Si 7.691 6.663 12.532", "Si 9.614 7.773 13.317", "Si 9.614 7.773 15.672", "Si 11.538 8.883 16.458", "Si 11.538 8.886 18.833", "Si 13.473 10.003 19.593", "Si 13.459 9.998 21.955", "Si 5.768 0.014 6.337", "Si 7.691 1.140 5.852", "Si 7.691 2.282 9.403", "Si 9.614 3.317 10.249", "Si 9.614 3.331 12.532", "Si 11.538 4.442 13.317", "Si 11.538 4.442 15.672", "Si 13.461 5.552 16.458", "Si 13.464 5.556 18.809", "Si 15.384 6.665 19.594", "Si 15.384 6.667 21.972", "Si 17.318 7.785 22.637", "Si 7.691 3.111 7.168", "Si 9.614 4.500 7.118", "Si 9.614 5.481 9.335", "Si 11.538 6.652 10.077", "Si 11.538 6.663 12.532", "Si 13.461 7.773 13.317", "Si 13.461 7.773 15.672", "Si 15.384 8.883 16.458", "Si 15.384 8.883 18.809", "Si 17.296 10.003 19.593", "Si 17.310 9.998 21.955", "Si 19.231 11.096 22.637", "Sb 15.384 11.113 23.258"]}}, "clean_slab_r2SCAN": {"ionisation_energy_of_the_highest_filled_level_which_may_be_a_surface_state_eV": 4.97, "largest_move_from_the_crystal's_sites_ang": 1.62, "gain_over_the_plane's_own_cell_by_reconstructing_J_per_m2": 0.12}, "rigid_opening_with_guests_r2SCAN": {"columns": ["opening_ang", "energy_J_per_m2", "traction_GPa", "gap_eV", "largest_moment_muB"], "rows": ["0 | 0.0 | 0.0 | 0.0 | –", "0.25 | 0.229 | 15.4 | 0.0 | –", "0.45 | 0.58 | 18.8 | 0.0 | –", "0.54 | 0.75 | 19.0 | 0.0 | –", "0.65 | 0.959 | 18.7 | 0.0 | –", "0.9 | 1.404 | 16.6 | 0.0 | 0.11", "1.4 | 2.109 | 11.7 | 0.0 | 0.19", "2.2 | 2.567 | 2.17 | 0.28 | 0.25", "apart | 2.682 | – | 0.48 | 0.26"]}, "rigid_opening_clean_r2SCAN": {"columns": ["opening_ang", "energy_J_per_m2", "traction_GPa", "gap_eV", "largest_moment_muB"], "rows": ["0 | 0.0 | 0.01 | 0.81 | –", "0.25 | 0.252 | 17.1 | 0.78 | –", "0.45 | 0.648 | 21.6 | 0.74 | –", "0.6 | 0.979 | 22.2 | 0.7 | –", "0.65 | 1.09 | 22.2 | 0.68 | –", "0.9 | 1.627 | 20.5 | 0.51 | –", "1.4 | 2.517 | 13.9 | 0.2 | 0.09", "2.2 | 3.052 | 2.63 | 0.53 | 0.24", "apart | 3.193 | – | 0.68 | 0.26"]}, "notes_on_the_results": {"doubts": ["The clean slab's relaxation reaches its held middle, whose bonds changed by up to 4.2% and whose forces reach 0.6 eV/Å. So a thicker slab may give a lower work."]}, "run_times": ["r²SCAN relaxation of the crystal, in VASP (2 atoms): 70 s on 16 vCPUs (AMD EPYC).", "a search of cuts and their faces on the learned potential PET-MAD (12 atoms): 92 s on 16 vCPUs (AMD EPYC).", "r²SCAN relaxation of a slab, in VASP, 2 runs (12 atoms): 86 to 318 s each on 16 vCPUs (AMD EPYC).", "r²SCAN relaxation of a slab, from a shake, in VASP (12 atoms): 446 s on 16 vCPUs (AMD EPYC).", "a search of faces in a wider cell on the learned potential PET-MAD (48 atoms): 636 s on 16 vCPUs (AMD EPYC).", "r²SCAN relaxation of a slab, in VASP, 8 runs (48 atoms): 457 to 7,076 s each on 32 vCPUs (AMD EPYC, Intel Xeon).", "r²SCAN trial of moments, in VASP, 2 runs (48 atoms): 346 to 855 s each on 32 vCPUs (AMD EPYC, Intel Xeon).", "r²SCAN relaxation of a slab, from a shake, in VASP, 2 runs (48 atoms): 755 to 3,197 s each on 32 vCPUs (AMD EPYC).", "a search of a guest's sites on the learned potential PET-MAD (48 atoms): 491 s on 16 vCPUs (AMD EPYC).", "r²SCAN single point of the closed cell, in VASP, 5 runs (48 atoms): 81 to 383 s each on 32 vCPUs (AMD EPYC).", "r²SCAN single point of a slab, in VASP, 6 runs (48 atoms): 183 to 2,843 s each on 32 vCPUs (AMD EPYC).", "r²SCAN single point of a partly opened cut, in VASP, 14 runs (48 atoms): 276 to 2,366 s each on 32 vCPUs (AMD EPYC, Intel Xeon).", "PBEsol relaxation of the crystal, in VASP (2 atoms): 32 s on 16 vCPUs (AMD EPYC).", "PBEsol single point of the closed cell, in VASP, 2 runs (48 atoms): 160 to 170 s each on 32 vCPUs (AMD EPYC, Intel Xeon).", "PBEsol single point of a slab, in VASP, 4 runs (48 atoms): 252 to 861 s each on 32 vCPUs (AMD EPYC).", "PBEsol single point of a partly opened cut, in VASP, 2 runs (48 atoms): 192 to 358 s each on 32 vCPUs (AMD EPYC).", "r²SCAN+rVV10 single point of the closed cell, in VASP, 2 runs (48 atoms): 170 to 280 s each on 32 vCPUs (AMD EPYC, Intel Xeon).", "r²SCAN+rVV10 single point of a slab, in VASP, 4 runs (48 atoms): 531 to 2,329 s each on 32 vCPUs (AMD EPYC).", "r²SCAN+rVV10 single point of a partly opened cut, in VASP, 2 runs (48 atoms): 390 to 916 s each on 32 vCPUs (AMD EPYC, Intel Xeon).", "HSE06 single point of the closed cell, in VASP, 2 runs (48 atoms): 252 to 831 s each on 32 vCPUs (AMD EPYC, Intel Xeon).", "HSE06 single point of a slab, in VASP, 2 runs (48 atoms): 743 to 9,117 s each on 32 vCPUs (AMD EPYC).", "r²SCAN relaxation of the crystal with its guest, in VASP (48 atoms): 866 s on 32 vCPUs (AMD EPYC).", "r²SCAN relaxation of the crystal with its guest, from a shake, in VASP (48 atoms): 515 s on 32 vCPUs (AMD EPYC)."]}